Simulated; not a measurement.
{"interface": "coincidence interface of Cu(111) with Ti-terminated TiN(111)", "series": ["Clean interfaces of Cu(111) with liners and caps", "Clean interfaces of conductors with Ti-terminated TiN(111)"], "method": "Plane-wave PAW r²SCAN in our DFT code, at 0 K, with a smooth cutoff centred on 510 eV. The cell is a superlattice of 147 atoms and 66 Å², with no vacuum. The wire, Cu, has its own lattice, and its partner is strained to fit. The atoms and the period were relaxed with 3×3 k-points in the plane and 0.25 eV of Gaussian smearing. The works are from single points with 5×5 k-points and 0.2 eV, extrapolated to no smearing, each with a search for lower electronic states, magnetic ones included. The superlattice's k-points are staggered along z on purpose, for which our DFT code can warn of an asymmetric mesh. A parted cell has 13 Å of vacuum and a dipole correction, and was shaken and relaxed, with the atoms at the superlattice's second interface held. No reconstruction of a bare face was searched for. r²SCAN+rVV10, PBEsol and RPBE are single points on those structures, scaled to their own volumes of Cu.", "search": "The learned potentials PET-MAD-XS and PET-MAD proposed forms of a slab, in two independent searches. They made 54 relaxations and 96 short anneals, over translations of one crystal and over the number of Cu atoms at the interface. DFT's low forms then had 20 anneals of 20 ps on another learned potential. The orientation and the partner's termination were chosen, and not searched. The interface was kept sharp, so mixing and reaction weren't tried. r²SCAN relaxed 18 of the forms. The lowest (on the finer mesh, where several were close), or a more symmetric one within 0.03 eV of it, was closed into the superlattice, whose second interface is as cut. That was relaxed again when shaken, and with the potential's likeliest vacancies and extra Cu atoms. Nothing there was over 0.05 eV lower.", "known_errors": "On the same structures of nine interfaces with small repeats and no magnetic metal, two of them with compound wires, VASP's r²SCAN (with rVV10 for one), on other k-points, gave works of separation within 0.05 J/m², and within 1.4%, of our DFT code's. In 12 interfaces with elemental wires that were drawn at random, and in five on SiO2, further anneals of twice the length, from another seed, found no form over 0.05 eV lower. No conductor's thickness was tested. A real liner is often amorphous, off its formula, oxidised or mixed with the wire, and a small cell has no widely spaced misfit dislocations.", "lab_check": "This sort missed its lab check, of works of adhesion. Differences between pairs were off by 1.35 J/m², or 143% of their measured size. Ours was the weakest of the one to three interfaces that we calculated for a pair. Those are at 0 K, and their bare faces can be far more reactive than real ones, while most measurements were made hot.", "works": {"about": "The work of adhesion parts the two materials, and leaves a perfect face of Cu. It's also the work of separation. The last work parts the wire itself, and leaves its 12 nearest atoms in the cell on the partner, in the nearest minimum.", "work_of_adhesion_J_m2": {"r²SCAN": 3.65, "r²SCAN+rVV10": 4.2, "PBEsol": 3.87, "RPBE": 2.97}, "work_of_parting_within_the_wire_J_m2": {"r²SCAN": 3.0, "r²SCAN+rVV10": 3.58, "PBEsol": 3.12, "RPBE": 2.13}, "weaker_cut_by_the_works_of_separation_and_of_parting": {"within the wire": ["r²SCAN", "r²SCAN+rVV10", "PBEsol", "RPBE"]}}, "r²SCAN": {"surface_cells_of_wire_and_partner": [4, 3], "angle_between_their_shortest_lattice_vectors_deg": 30.0, "wire_strain_percent": 0, "partner_principal_strains_percent": [-2.4, -2.4], "wire_thickness_A": 14.7, "partner_thickness_A": 9.6, "wire_atoms_in_a_full_layer": 12, "wire_atoms_added_at_the_interface": 0, "wires_outer_layers": [{"atoms": 12, "spacing_from_the_partners_first_layer_A": 2.27}], "pairs_across_the_interface": {"Cu-N": {"shortest_A": 3.52}, "Cu-Ti": {"shortest_A": 2.5, "within_3.5_A": {"pairs_per_nm2": 54.2, "mean_A": 2.87}}}, "layers": {"the wire's first layer": {"Cu": {"atoms": 12, "bader_charge_e": -0.32, "range_of_heights_A": 0.09}}, "the partner's first layer": {"Ti": {"atoms": 9, "bader_charge_e": 1.39, "range_of_heights_A": 0.0}}, "the wire's middle": {"Cu": {"atoms": 12, "bader_charge_e": 0.0}}, "the partner's middle": {"N": {"atoms": 9, "bader_charge_e": -1.79}, "Ti": {"atoms": 18, "bader_charge_e": 1.81}}}, "work_functions_of_the_bare_faces_eV": {"wire": 4.85, "partner, as strained": 4.56}, "sum_of_the_sizes_of_the_atoms_moments_muB": {"joined": 0.0, "parted between the materials": 8.5, "parted within the wire": 0.0}, "with_more_or_fewer_of_the_wires_atoms": {"about": "These are on the relaxations' mesh, with atoms taken from or given to bulk Cu. The search's slabs have only about 8 Å of the wire, with a free face, and could slide and rebuild. The defects began in the wire's first two layers, and were relaxed with the period and the second interface held, so the two can differ.", "lowest_formation_energy_found_in_the_superlattice_eV": {"vacancy": 0.99}, "lowest_slab_found_by_atoms_added_eV": {"-3": 1.63, "-2": 1.24, "-1": 0.78, "0": 0.0, "+1": 1.06}}}, "structure": {"about": "The superlattice's repeat, relaxed in r²SCAN, in Å. The interface is at z = 12.13, with the wire below it, and x is the wire's [-101].", "cell": [[5.057, 0.0, 0.0], [-2.528, 4.379, 0.0], [0.0, 0.0, 24.258]], "atoms": ["Cu 2.119 2.187 0.654", "Cu 0.803 0.013 0.654", "Cu -0.422 2.240 0.654", "Cu 3.362 0.020 0.659", "Cu 0.834 1.480 2.714", "Cu 3.367 1.480 2.720", "Cu 2.095 3.665 2.720", "Cu -0.433 3.674 2.720", "Cu -1.695 2.940 4.780", "Cu -0.430 0.749 4.781", "Cu 0.833 2.940 4.781", "Cu 2.098 0.751 4.781", "Cu 0.839 0.020 6.841", "Cu -0.433 2.205 6.841", "Cu 2.095 2.214 6.841", "Cu 3.362 0.020 6.849", "Cu 0.834 1.480 8.901", "Cu -0.424 3.640 8.908", "Cu 3.333 1.489 8.908", "Cu 2.120 3.690 8.908", "Cu 0.961 2.936 10.974", "Cu 2.031 0.641 10.974", "Cu -0.491 0.862 10.974", "Cu -1.695 2.940 11.064", "Ti 2.535 1.509 13.262", "Ti -2.520 4.371 13.262", "Ti -0.042 2.938 13.262", "N -0.847 1.471 14.418", "N 1.682 0.029 14.418", "N 1.666 2.940 14.418", "Ti 3.362 0.020 15.639", "Ti 0.834 1.480 15.640", "Ti -1.695 2.940 15.648", "N -0.009 0.020 16.912", "N -0.009 2.940 16.912", "N 2.519 1.480 16.912", "Ti 1.671 2.940 18.182", "Ti -0.849 1.475 18.182", "Ti 1.679 0.025 18.182", "N -1.695 2.940 19.379", "N 0.834 1.480 19.421", "N 3.362 0.020 19.422", "Ti 2.535 1.507 20.564", "Ti -2.522 4.372 20.564", "Ti -0.041 2.940 20.564", "Cu -1.695 2.940 22.771", "Cu 0.969 2.943 22.843", "Cu 2.033 0.631 22.843", "Cu 4.556 0.865 22.843"]}, "run_times": ["search for the interface's forms with the learned potentials PET-MAD-XS and PET-MAD, 2 runs (111 atoms): 507 to 673 s each on 16 vCPUs (AMD EPYC).", "r²SCAN relaxation of a bulk crystal, in our DFT code, 2 runs (4 to 8 atoms): 9 to 11 s each on 8 vCPUs (AMD EPYC).", "r²SCAN relaxation, in our DFT code, 8 runs (108 to 112 atoms): 37 to 182 s each on 16 vCPUs (AMD EPYC).", "anneals by molecular dynamics, and relaxations with a learned potential, and not DFT, 5 runs (108 to 112 atoms): 378 to 425 s each on one shared H100.", "r²SCAN relaxation, in our DFT code, 20 runs (108 to 148 atoms): 10 to 39 s each on one H200.", "r²SCAN single point, in our DFT code, 7 runs (111 to 147 atoms): 10 to 151 s each on one H200.", "r²SCAN single point, in our DFT code (111 atoms): 12 s on one H100.", "search for the second interface's translation with the learned potential PET-MAD (147 atoms): 33 s on 8 vCPUs (Intel Xeon).", "search for vacancies and extra atoms with the learned potential PET-MAD (147 atoms): 106 s on 16 vCPUs (AMD EPYC).", "r²SCAN+rVV10 relaxation of a bulk crystal, in our DFT code (4 atoms): 8 s on 8 vCPUs (AMD EPYC).", "r²SCAN+rVV10 single point, in our DFT code, 3 runs (147 atoms): 53 to 103 s each on one H200.", "PBEsol relaxation of a bulk crystal, in our DFT code (4 atoms): 8 s on 8 vCPUs (AMD EPYC).", "PBEsol single point, in our DFT code, 3 runs (147 atoms): 34 to 55 s each on one H200.", "RPBE relaxation of a bulk crystal, in our DFT code (4 atoms): 10 s on 8 vCPUs (AMD EPYC).", "RPBE single point, in our DFT code, 3 runs (147 atoms): 39 to 62 s each on one H200."]}